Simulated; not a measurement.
{"material": "P2₁2₁2₁ KAs(010) on P-3m1 GeSb₄Te₇(0001)", "family": "junctions of semiconductors and insulators", "design": {"substrate": "GeSb4Te7", "film": "KAs", "fit": 1}, "method": "Our DFT code. r²SCAN+rVV10 with PAW at 480 eV and a dipole correction, on two stoichiometric slabs that meet at one interface, in vacuum. A metal's slab is about 12 Å thick, and another's about 18 to 22 Å, or less in the densest crystals. The learned potential PET-MAD, with D3, thins the strained film, relaxes each slab's far face, and searches the placings of a few stored endings. It moves a magnetic metal, and some other magnets, only as a whole, and those thin as a usual metal does. For up to three pairs of endings, DFT then relaxes up to 6 Å on each side of the interface, with the rest of the film rigid, and the same atoms of each slab alone. The values are those of the pair with the highest work of separation less the cost of its two cuts, which is the potential's less what the bare slabs gain in DFT. Band edges are the unstrained bulk crystals' in HSE06, plus spin–orbit shifts from r²SCAN in VASP where an element is as heavy as Cu (in a magnet, only with Se, Br, Te or I). They are lined up by the atoms' potentials in each slab's middle, and followed to the interface along any field there. Where a metal's carriers enter r²SCAN's own bands, they are read just behind the relaxed atoms. The crystals were relaxed once beforehand in VASP's r²SCAN+rVV10, and PET-MAD ranked their faces.", "check_against_measurements": {"summary": "The valence offsets were compared with published measurements on 103 pairs, whatever face was measured, and the conduction offsets on 40, many of them derived from measured gaps. They were 0.91 and 0.93 eV off (root mean square). Half of the valence offsets were within 0.38 eV, but 19 missed by over 1 eV, and the worst by 3.9 eV. Sorted afterwards, those with a face that is said to be made neutral by a partly filled plane, or with a warning of a field, did no better than predicting no change, and those with a gap of over 6 eV were about 1.2 eV off. The work and the dipole are unchecked. About a fifth of the library was added after this comparison: most of its magnets, ordered alloys and semimetals, every crystal of over 24 atoms, and those with Pr, Nd or a noble gas.", "properties": {"valence offset": {"bar": "missed, with a mean error in a change of 0.92 eV, against a bar of 0.35 and 1.76 for predicting no change", "least_change_taken_as_resolved": "0.95 eV"}, "conduction offset": {"bar": "missed, with a mean error in a change of 0.70 eV, against a bar of 0.35 and 1.42 for predicting no change", "least_change_taken_as_resolved": "0.95 eV"}}}, "no_result": "The band edges of bulk GeSb₄Te₇ couldn't be calculated, so no DFT was run on the interface. The electrons did not reach self-consistency.", "run_times": ["r²SCAN+rVV10 potentials and edges of a bulk crystal in our DFT code, 2 runs (12 to 16 atoms): 16 to 17 s each on 16 vCPUs (AMD EPYC, Intel Xeon).", "HSE06 band edges of a bulk crystal in our DFT code, 2 runs (12 to 16 atoms): 13 to 36 s each on 16 vCPUs (AMD EPYC).", "structure search with the learned potential PET-MAD and D3 (220 atoms): 331 s on 16 vCPUs (AMD EPYC)."]}